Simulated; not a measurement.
{"formula": "CoPd3Te8", "space_group": "C2/m", "property": "Bader charges", "method": {"name": "r²SCAN+rVV10, with Bader's analysis of the density", "program": "our DFT code", "known_error": "In our tests on over 100 crystals, our DFT code's and VASP's mean charges of an element differed by 0.01 e in the median, and by about 0.3 e at most, in perchlorates, where our DFT code's match a calculation with all the electrons."}, "notes": ["Sites are numbered by element in the order of the structure's list, and are given only where an element's atoms differ by 0.05 e or more.", "A Bader charge is not an oxidation state: in a salt it's usually smaller, and in an alloy it also counts how the atoms share the space.", "Our own script averages the atoms' charges, and gives any maximum of the density on a bond between two like atoms of a non-metal or metalloid to those atoms.", "Electrons between the atoms, as in an electride, count as an atom's unless the density has a maximum there.", "The values leave out spin–orbit coupling."], "structure": {"cell": {"a": 10.43, "b": 7.985, "c": 8.638, "beta": 126.73}, "sites": [["Co", "2a", 0, 0, 0], ["Pd", "2b", 0, 0.5, 0], ["Pd", "4f", 0.25, 0.25, 0.5], ["Te", "4i", 0.035, 0, 0.3196], ["Te", "4i", 0.4645, 0, 0.6656], ["Te", "8j", 0.2058, 0.2377, 0.1546]], "relaxed_in": "r²SCAN+rVV10", "starting_structure": "a guess, made by putting other elements into another crystal's structure, and relaxing or resizing it with learned potentials"}, "values": {"mean_charges_e": {"Co": 0.15, "Pd": -0.17, "Te": 0.05}, "charges_of_unlike_sites_e": {"Te1": 0.02, "Te2": 0.09, "Te3": 0.04}, "mean_basin_volumes_Å3": {"Co": 12.3, "Pd": 18.3, "Te": 27.6}}, "ground_state": {"method": "r²SCAN+rVV10", "program": "our DFT code", "energy_above_hull_meV_per_atom": 5, "magnetic_order": "none"}, "run_times": {"this_property": ["Our DFT code, r²SCAN+rVV10 single point with Bader charges (12 atoms, 320 k-points): 42 s on 16 vCPUs (Intel Xeon)."]}}